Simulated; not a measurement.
{"material": "amorphous As₄₂Ga₈Se₃₉.₅Te₁₀.₅", "family": "chalcogenide glasses", "design": {"Ge": 0, "As": 42, "Sb": 0, "Si": 0, "Ga": 8, "chalcogens": {"Se": 79, "Te": 21}}, "nominal_atomic_percent": {"As": 42, "Ga": 8, "Se": 39.5, "Te": 10.5}, "method": "One small cell of this glass, which a learned potential quenched from the melt. r²SCAN-D3 in the DFT code relaxed the atoms without spin, in a cell whose volume the potential had set, and HSE06 was run on the result. A gap lies between a cell's highest filled and lowest empty levels at Γ. The gap without tail states leaves about four orbitals per hundred atoms out of each band. The formation energy is from the elements' crystals, with no correction. The quench is many orders of magnitude faster than any real melt's, and the glass has no hydrogen or pores, so a deposited film may be denser or lighter. This composition may crystallise or unmix when it is really melted. In tests r²SCAN-D3 lowered the potential's resting cells by 20 to 75 meV/atom, so the potential's structures are approximate.", "check_against_measurements": "None of these values has been checked against measurements.", "atoms_in_the_cell": {"As": 33, "Ga": 7, "Se": 31, "Te": 8}, "shows_crystalline_order": false, "formation_energy_ev_per_atom": -0.099, "r2scan_gap_ev": 0.937, "r2scan_gap_without_tail_states_ev": 1.418, "hse06_gap_ev": 1.322, "hse06_gap_without_tail_states_ev": 1.869, "relaxation": {"converged": true, "steps": 18, "energy_change_ev": -1.483, "largest_force_left_ev_per_angstrom": 0.052}, "structure_from_the_learned_potential": {"cubic_cell_side_angstrom": 13.26, "positions_angstrom": {"As": [[7.792, 11.673, 2.604], [4.716, 5.875, 8.1], [8.239, 5.295, 10.967], [5.777, 8.102, 7.668], [12.711, 0.325, 5.939], [3.653, 6.271, 1.095], [8.625, 10.66, 7.96], [2.804, 6.458, 6.612], [9.323, 5.375, 5.755], [11.916, 8.135, 5.421], [4.887, 4.694, 12.891], [10.488, 10.467, 13.068], [0.594, 11.17, 0.96], [10.715, 7.749, 3.233], [1.581, 5.949, 13.003], [0.655, 9.772, 10.968], [11.058, 12.533, 2.587], [10.376, 4.248, 0.307], [6.872, 9.892, 13.194], [4.546, 2.426, 0.691], [4.195, 11.49, 1.802], [0.979, 12.989, 9.037], [2.192, 9.695, 4.338], [0.992, 4.033, 1.272], [2.745, 4.835, 2.903], [0.586, 2.205, 8.978], [10.432, 0.142, 4.834], [12.127, 1.526, 2.324], [11.537, 6.066, 6.71], [12.708, 9.26, 13.112], [9.31, 8.259, 8.111], [6.038, 9.906, 2.295], [0.537, 6.92, 4.371]], "Ga": [[6.682, 12.973, 5.929], [7.545, 0.567, 9.483], [4.036, 1.462, 8.614], [10.834, 12.196, 9.946], [1.916, 8.363, 7.963], [4.567, 11.653, 8.974], [7.125, 3.338, 8.012]], "Se": [[8.341, 7.57, 5.982], [2.404, 2.848, 7.583], [8.156, 1.214, 7.172], [10.077, 10.059, 10.787], [12.915, 12.844, 11.002], [10.357, 2.306, 3.798], [13.0, 4.82, 5.261], [7.36, 7.955, 9.521], [12.323, 4.886, 10.714], [3.502, 11.714, 4.066], [12.823, 10.97, 3.115], [8.357, 3.436, 12.541], [3.057, 13.149, 10.306], [11.963, 3.066, 12.151], [10.846, 11.535, 7.62], [7.55, 10.724, 5.829], [5.866, 2.401, 9.915], [9.551, 0.775, 10.697], [7.605, 12.175, 0.244], [9.084, 4.404, 8.925], [0.353, 7.764, 9.703], [4.411, 3.126, 2.983], [8.93, 8.709, 0.485], [4.024, 9.238, 9.058], [4.44, 12.945, 6.944], [5.788, 4.521, 6.454], [6.606, 11.743, 10.121], [12.76, 6.948, 2.189], [11.968, 2.111, 7.425], [2.547, 9.638, 1.333], [9.685, 5.592, 3.375]], "Te": [[1.068, 10.413, 6.629], [4.135, 7.931, 4.912], [0.85, 1.46, 4.047], [6.51, 0.514, 3.47], [3.115, 9.36, 11.968], [2.04, 1.918, 0.132], [10.597, 6.428, 11.936], [2.971, 4.777, 11.122]]}}, "structure_relaxed_by_dft": {"cubic_cell_side_angstrom": 13.26, "positions_angstrom": {"As": [[7.885, 11.414, 2.67], [4.61, 5.857, 8.101], [8.097, 5.351, 11.16], [5.849, 8.073, 7.783], [12.752, 0.467, 5.792], [4.05, 6.509, 0.675], [8.656, 10.758, 7.997], [2.723, 6.401, 6.565], [9.069, 5.209, 6.027], [11.6, 8.033, 5.796], [5.021, 4.843, 12.342], [10.703, 10.226, 13.004], [0.771, 11.018, 0.779], [10.189, 7.855, 3.705], [1.74, 6.015, 13.064], [0.62, 9.753, 10.802], [11.268, 12.758, 2.36], [10.664, 4.619, 0.34], [7.133, 9.549, 0.014], [5.068, 2.691, 0.383], [4.423, 11.182, 1.791], [0.677, 13.013, 9.115], [2.254, 9.624, 4.389], [1.547, 4.145, 1.504], [3.495, 5.161, 2.675], [0.392, 2.248, 8.905], [10.544, 0.107, 4.638], [12.232, 1.819, 2.201], [11.335, 5.85, 6.923], [12.94, 9.032, 13.003], [9.194, 8.299, 8.254], [6.226, 9.543, 2.368], [0.159, 6.956, 4.468]], "Ga": [[6.606, 12.979, 5.919], [7.346, 0.492, 9.633], [3.831, 1.451, 8.579], [10.648, 12.361, 9.985], [1.807, 8.297, 7.856], [4.433, 11.628, 8.92], [6.917, 3.273, 8.039]], "Se": [[8.06, 7.432, 6.265], [2.277, 2.909, 7.557], [8.007, 1.166, 7.278], [10.369, 10.019, 10.67], [12.702, 13.028, 11.118], [10.257, 2.218, 3.506], [12.733, 4.782, 5.278], [7.322, 7.999, 9.769], [12.131, 4.416, 10.337], [3.667, 11.557, 4.023], [12.932, 11.113, 2.934], [8.512, 3.746, 13.04], [2.848, 13.106, 10.204], [12.308, 3.237, 12.45], [10.876, 11.636, 7.66], [7.496, 10.741, 5.89], [5.629, 2.353, 9.901], [9.319, 0.859, 10.83], [7.763, 11.837, 0.262], [8.798, 4.319, 9.103], [0.355, 7.675, 9.654], [5.279, 3.626, 2.577], [9.322, 8.37, 0.485], [3.859, 9.254, 9.031], [4.327, 12.963, 6.908], [5.59, 4.418, 6.44], [6.302, 11.742, 10.293], [12.193, 7.358, 2.406], [11.874, 2.163, 7.307], [2.639, 9.486, 1.248], [9.316, 5.609, 3.69]], "Te": [[1.039, 10.414, 6.566], [4.2, 7.976, 5.084], [0.873, 1.69, 3.984], [6.476, 0.277, 3.348], [3.178, 9.369, 11.786], [2.564, 2.038, 0.416], [10.698, 6.314, 11.481], [2.778, 4.86, 10.985]]}}, "run_times": ["a learned potential's quench at 0.5 K/ps in LAMMPS, 4 melts to a run, 4 runs (400 atoms): 4,724 to 5,536 s each on 4 vCPUs (AMD EPYC, Intel Xeon).", "a learned potential's quench of 6 small cells in LAMMPS (81 atoms): 201 s on 4 vCPUs (Intel Xeon).", "r²SCAN-D3 relaxation, 6 runs (79 to 81 atoms): 133 to 401 s each on 16 vCPUs (AMD EPYC, Intel Xeon).", "r²SCAN-D3 single point, 6 runs (79 to 81 atoms): 10 to 28 s each on 16 vCPUs (AMD EPYC, Intel Xeon).", "HSE06 single point, 6 runs (79 to 81 atoms): 30 to 56 s each on 16 vCPUs (AMD EPYC, Intel Xeon)."]}